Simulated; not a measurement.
{"formula": "AgS2O7", "space_group": "P-1", "property": "band gap", "method": {"name": "HSE06, without phonons or spin–orbit coupling", "program": "dft", "known_error": "We have no test on such magnets, and in our tests on 44 magnetic insulators of 3d metals HSE06 missed the measured gap by 0.7 eV on average."}, "notes": ["HSE06's band edges were sought on its k-mesh, at points where the ground state's bands lie at or near their edges, and where its own levels pointed to a narrower gap. So a place that symmetry doesn't fix is usually taken from those bands, and is only rough.", "Coordinates of k are in the reciprocal axes of the conventional cell.", "The remaining notes are on the crystal's structure and ground state.", "r²SCAN can choose the wrong magnetic order, or give one to a crystal that really has none."], "structure": {"cell": {"a": 5.218, "b": 6.884, "c": 8.715, "alpha": 90.74, "beta": 94.06, "gamma": 102.46}, "sites": [["Ag", "1a", 0, 0, 0], ["Ag", "1h", 0.5, 0.5, 0.5], ["S", "2i", 0.0433, 0.6344, 0.2548], ["S", "2i", 0.3224, 0.7462, 0.7933], ["O", "2i", 0.086, 0.2981, 0.6223], ["O", "2i", 0.1303, 0.8726, 0.8017], ["O", "2i", 0.1375, 0.779, 0.1398], ["O", "2i", 0.1796, 0.5267, 0.8507], ["O", "2i", 0.2483, 0.5256, 0.2978], ["O", "2i", 0.3626, 0.7233, 0.6301], ["O", "2i", 0.451, 0.2048, 0.1009]], "relaxed_in": "r²SCAN", "starting_structure": "a guess, made by putting other elements into another crystal's structure, and relaxing or resizing it with learned potentials"}, "values": {"band_gap_eV": 1.98, "gap_type": "direct", "valence_top_at": "near k = (−0.09, 0.32, 0.4)", "conduction_bottom_at": "near k = (−0.09, 0.32, 0.4)", "least_direct_gap_eV": 1.98, "sizes_of_the_largest_moments_within_atomic_spheres_μB": {"Ag": 0.58}}, "ground_state": {"method": "r²SCAN", "program": "dft", "energy_above_hull_meV_per_atom": 0, "band_gap_eV": 0.61, "magnetic_order": "ferrimagnetic"}, "notes_on_the_results": {"notes": ["Both edges belong to the spin of the positive moments.", "The remaining notes are on the crystal's structure and ground state.", "Its opposed Ag moments are equal, as in an antiferromagnet, and it counts as ferrimagnetic only because no symmetry relates their sites."]}, "run_times": {"this_property": ["HSE06 single point with band energies (20 atoms, 24 k-points, bands at 11 k-points, spin-polarised): 59 s on 16 vCPUs (AMD EPYC)."]}}